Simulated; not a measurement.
{"series": "The 180° wall on (010), with the tetragonal pattern reversed and the polar layers in register, which is locally Pbca, moving so that the threefold oxygens pass through the cations' plane, into the next tetrahedron along c, in HfO₂, a bulk crystal strained across its polar axis, by −2% in both directions, with c relaxed, as in a film, with a defect at (0.25, 0.75, 0.25) of the non-polar parent's cell, in a supercell of 168 sites", "what_changes": "the defect", "about": "These values are gathered from the members' own records, and the series may have further members that aren't given here. A pair of members is compared in the methods that have both. The methods disagree on it if two put it in opposite orders, each by more than any stated margin, and it's otherwise too close to tell if one is within that margin. Signs are counted likewise. A percentage is null where the mean size is within the margin. Agreement between methods doesn't show that they're right.", "quantities": [{"quantity": "the defect's binding energy to the wall, in eV", "methods_and_checks": ["Plane-wave PAW DFT at 0 K in the DFT code. The structures are r²SCAN+rVV10's, and the other methods are single points on those, scaled to their own lattices. No measured binding energy was found. In cells of 1.5 to 2.25 times the area, those of 54 cases in wurtzites changed on average by 7% of their mean size (one more took another form), three in PbTiO₃ by 27% and nine in HfO₂ by 23%."], "members": [{"member": "N in place of O, with a charge of −1", "r²SCAN+rVV10": 0.034, "r²SCAN": 0.037, "PBEsol": 0.034, "LDA": 0.033, "HSE06": 0.043}, {"member": "a vacancy of O, neutral", "r²SCAN+rVV10": 0.017, "r²SCAN": 0.018, "PBEsol": 0.018, "LDA": 0.019, "HSE06": 0.018}, {"member": "a vacancy of O, with a charge of +2", "r²SCAN+rVV10": -0.004, "r²SCAN": -0.004, "PBEsol": -0.004, "LDA": -0.005, "HSE06": -0.003}], "agreement": {"margin": 0.02, "all methods": {"on_each_member's_sign": {"agree": 1, "disagree": 0, "too_close_to_tell": 2}, "on_each_pair's_order": {"agree": 2, "disagree": 0, "too_close_to_tell": 1}}, "r²SCAN against r²SCAN+rVV10": {"on_each_member's_sign": {"agree": 1, "disagree": 0, "too_close_to_tell": 2}, "on_each_pair's_order": {"agree": 2, "disagree": 0, "too_close_to_tell": 1}, "mean_difference": 0.00133, "mean_absolute_difference_as_percent_of_the_mean_size": null, "mean_absolute_difference_in_changes_between_members_as_percent_of_their_mean_size": 7.9}, "PBEsol against r²SCAN+rVV10": {"on_each_member's_sign": {"agree": 1, "disagree": 0, "too_close_to_tell": 2}, "on_each_pair's_order": {"agree": 2, "disagree": 0, "too_close_to_tell": 1}, "mean_difference": 0.000333, "mean_absolute_difference_as_percent_of_the_mean_size": null, "mean_absolute_difference_in_changes_between_members_as_percent_of_their_mean_size": 2.6}, "LDA against r²SCAN+rVV10": {"on_each_member's_sign": {"agree": 1, "disagree": 0, "too_close_to_tell": 2}, "on_each_pair's_order": {"agree": 2, "disagree": 0, "too_close_to_tell": 1}, "mean_difference": 0.0, "mean_absolute_difference_as_percent_of_the_mean_size": null, "mean_absolute_difference_in_changes_between_members_as_percent_of_their_mean_size": 7.9}, "HSE06 against r²SCAN+rVV10": {"on_each_member's_sign": {"agree": 1, "disagree": 0, "too_close_to_tell": 2}, "on_each_pair's_order": {"agree": 2, "disagree": 0, "too_close_to_tell": 1}, "mean_difference": 0.00367, "mean_absolute_difference_as_percent_of_the_mean_size": null, "mean_absolute_difference_in_changes_between_members_as_percent_of_their_mean_size": 21.1}}}, {"quantity": "the barrier of the step through the defect, as the mean of its two directions, less the clean wall's, in eV", "methods_and_checks": ["Plane-wave PAW DFT at 0 K in the DFT code. The structures are r²SCAN+rVV10's, and the other methods are single points on those, scaled to their own lattices. These barriers are for a periodic cell, and none has been checked against a measurement. In AlN eight defects' effects on one changed by 100% of their mean size, on average, in a cell of twice the area."], "members": [{"member": "N in place of O, with a charge of −1", "note": "Switching carries the defect along, and a wall that leaves it behind wasn't calculated.", "r²SCAN+rVV10": 0.003, "r²SCAN": 0.017, "PBEsol": 0.007, "LDA": -0.008, "HSE06": 0.014}, {"member": "a vacancy of O, neutral", "note": "Switching carries the defect along, and a wall that leaves it behind wasn't calculated.", "r²SCAN+rVV10": -0.083, "r²SCAN": -0.079, "PBEsol": -0.079, "LDA": -0.098, "HSE06": -0.081}, {"member": "a vacancy of O, with a charge of +2", "note": "Switching carries the defect along, and a wall that leaves it behind wasn't calculated.", "r²SCAN+rVV10": 0.219, "r²SCAN": 0.23, "PBEsol": 0.202, "LDA": 0.185, "HSE06": 0.244}], "agreement": {"margin": 0.02, "all methods": {"on_each_member's_sign": {"agree": 2, "disagree": 0, "too_close_to_tell": 1}, "on_each_pair's_order": {"agree": 3, "disagree": 0}}, "r²SCAN against r²SCAN+rVV10": {"on_each_member's_sign": {"agree": 2, "disagree": 0, "too_close_to_tell": 1}, "on_each_pair's_order": {"agree": 3, "disagree": 0}, "mean_difference": 0.00967, "mean_absolute_difference_as_percent_of_the_mean_size": 9.5, "mean_absolute_difference_in_changes_between_members_as_percent_of_their_mean_size": 3.3}, "PBEsol against r²SCAN+rVV10": {"on_each_member's_sign": {"agree": 2, "disagree": 0, "too_close_to_tell": 1}, "on_each_pair's_order": {"agree": 3, "disagree": 0}, "mean_difference": -0.003, "mean_absolute_difference_as_percent_of_the_mean_size": 8.2, "mean_absolute_difference_in_changes_between_members_as_percent_of_their_mean_size": 7.0}, "LDA against r²SCAN+rVV10": {"on_each_member's_sign": {"agree": 2, "disagree": 0, "too_close_to_tell": 1}, "on_each_pair's_order": {"agree": 3, "disagree": 0}, "mean_difference": -0.02, "mean_absolute_difference_as_percent_of_the_mean_size": 19.7, "mean_absolute_difference_in_changes_between_members_as_percent_of_their_mean_size": 7.6}, "HSE06 against r²SCAN+rVV10": {"on_each_member's_sign": {"agree": 2, "disagree": 0, "too_close_to_tell": 1}, "on_each_pair's_order": {"agree": 3, "disagree": 0}, "mean_difference": 0.0127, "mean_absolute_difference_as_percent_of_the_mean_size": 12.5, "mean_absolute_difference_in_changes_between_members_as_percent_of_their_mean_size": 7.6}}}, {"quantity": "the highest climb to pass the defect, in the harder direction, less the clean wall's barrier, in eV", "methods_and_checks": ["Plane-wave PAW DFT at 0 K in the DFT code. The structures are r²SCAN+rVV10's, and the other methods are single points on those, scaled to their own lattices. These barriers are for a periodic cell, and none has been checked against a measurement. In AlN eight defects' effects on one changed by 100% of their mean size, on average, in a cell of twice the area."], "members": [{"member": "N in place of O, with a charge of −1", "note": "Switching carries the defect along, and a wall that leaves it behind wasn't calculated.", "r²SCAN+rVV10": 0.063, "r²SCAN": 0.071, "PBEsol": 0.065, "LDA": 0.061, "HSE06": 0.08}, {"member": "a vacancy of O, neutral", "note": "Switching carries the defect along, and a wall that leaves it behind wasn't calculated.", "r²SCAN+rVV10": 0.087, "r²SCAN": 0.085, "PBEsol": 0.083, "LDA": 0.086, "HSE06": 0.08}, {"member": "a vacancy of O, with a charge of +2", "note": "Switching carries the defect along, and a wall that leaves it behind wasn't calculated.", "r²SCAN+rVV10": 0.33, "r²SCAN": 0.333, "PBEsol": 0.304, "LDA": 0.299, "HSE06": 0.356}], "agreement": {"margin": 0.02, "all methods": {"on_each_member's_sign": {"agree": 3, "disagree": 0}, "on_each_pair's_order": {"agree": 2, "disagree": 0, "too_close_to_tell": 1}}, "r²SCAN against r²SCAN+rVV10": {"on_each_member's_sign": {"agree": 3, "disagree": 0}, "on_each_pair's_order": {"agree": 2, "disagree": 0, "too_close_to_tell": 1}, "mean_difference": 0.003, "mean_absolute_difference_as_percent_of_the_mean_size": 2.7, "mean_absolute_difference_in_changes_between_members_as_percent_of_their_mean_size": 3.7}, "PBEsol against r²SCAN+rVV10": {"on_each_member's_sign": {"agree": 3, "disagree": 0}, "on_each_pair's_order": {"agree": 2, "disagree": 0, "too_close_to_tell": 1}, "mean_difference": -0.00933, "mean_absolute_difference_as_percent_of_the_mean_size": 6.7, "mean_absolute_difference_in_changes_between_members_as_percent_of_their_mean_size": 10.5}, "LDA against r²SCAN+rVV10": {"on_each_member's_sign": {"agree": 3, "disagree": 0}, "on_each_pair's_order": {"agree": 3, "disagree": 0}, "mean_difference": -0.0113, "mean_absolute_difference_as_percent_of_the_mean_size": 7.1, "mean_absolute_difference_in_changes_between_members_as_percent_of_their_mean_size": 11.2}, "HSE06 against r²SCAN+rVV10": {"on_each_member's_sign": {"agree": 3, "disagree": 0}, "on_each_pair's_order": {"agree": 2, "disagree": 0, "too_close_to_tell": 1}, "mean_difference": 0.012, "mean_absolute_difference_as_percent_of_the_mean_size": 10.4, "mean_absolute_difference_in_changes_between_members_as_percent_of_their_mean_size": 12.4}}}]}